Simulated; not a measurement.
{"formula": "TlIrF6", "space_group": "R-3", "property": "a calculation that gave no result", "of": {"calculation": "magnetocrystalline anisotropy", "settings": {"functional": "r2SCAN", "self-consistent": false}}, "method": {"name": "magnetocrystalline anisotropy, for the crystal as relaxed in r²SCAN", "program": "dft"}, "notes": ["The remaining notes are on the crystal's structure and ground state.", "The magnetic orders were compared without spin–orbit coupling, which is strong on Ir, and can change which is lowest.", "r²SCAN can choose the wrong magnetic order, or give one to a crystal that really has none."], "caution": "The crystal's structure or ground state is in some doubt; see the notes after the results.", "structure": {"cell": {"a": 7.556, "c": 7.565}, "sites": [["Tl", "3a", 0, 0, 0], ["Ir", "3b", 0, 0, 0.5], ["F", "18f", 0.0557, 0.2228, 0.6497]], "relaxed_in": "r²SCAN", "starting_structure": "a guess, made by putting other elements into another crystal's structure, and relaxing or resizing it with learned potentials"}, "ground_state": {"method": "r²SCAN", "program": "dft", "energy_above_hull_meV_per_atom": 0, "magnetic_order": "ferromagnetic", "kind_of_order_is_decided_in_this_method": false}, "notes_on_the_results": {"notes": ["The anisotropy is not settled, since second variation couldn't be solved, and self-consistent runs alone aren't made for an order of so low a symmetry. The finest k-mesh has 64 points, with a smearing of 0.05 eV.", "The remaining notes are on the crystal's structure and ground state.", "Learned potentials relaxed some other structures of this formula and put them higher, and DFT didn't calculate them, so one may still be lower.", "The magnetic order is undecided, since the lowest states are too close to rank with confidence.", "A distortion to a lower symmetry strains the crystal by up to 2.0% and shifts atoms by up to 0.05 Å, which is averaged out in the structure that is given.", "Without a U, the gap in r²SCAN of a compound with moments on an open d shell can be several times too narrow."]}, "run_times": {"this_calculation": ["r²SCAN single point with force-theorem magnetic anisotropy, stopped by an error (16 atoms, 64 k-points, spin-polarised): 62 s on 16 vCPUs (Intel Xeon).", "r²SCAN single point (16 atoms, 64 k-points, spin-polarised): 36 s on 16 vCPUs (Intel Xeon).", "pymatgen, Ewald sums of magnetic dipoles: 1 s on 4 vCPUs (Intel Xeon).", "Together these used 26 vCPU-minutes."]}}